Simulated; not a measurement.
{"title": "P dissolved in PtAl₂, between its sites and at its vacancies", "series": ["Light impurities in PtAl₂, at Al vacancies", "Light impurities in PtAl₂, at Pt vacancies", "Light impurities in PtAl₂, between the sites", "P in intermetallic compounds, at vacancies", "P in intermetallic compounds, between the sites"], "method": "Plane-wave PAW DFT in VASP 6.6.1, in a neutral periodic cell of the ideal crystal, of fixed size, with no spin–orbit coupling. The supercells have no spin, though PBEsol tested the guest's main structures for a moment. The learned potentials PET-OMat-S 1.0 and PET-MAD-S 1.6 proposed structures and shaped the optimiser's steps, and give none of the values. r²SCAN relaxed them with quicker settings: a coarse 2×2×2 k-mesh, a smearing of 0.2 eV, a cutoff of 400 eV, and softer PAW datasets, some with fewer semicore shells. Those also gave the guest's force constants, by central differences with the host held still. Its final energies are single points at 500 eV, with the recommended or harder datasets, on a 5×5×5 mesh in the coarse mesh's density (Harris's energy), extrapolated from a smearing of 0.1 eV to none. For those each structure was given any symmetry that it had within 0.1 Å, and stretched to those datasets' lattice, which was relaxed at 800 eV. r²SCAN+rVV10, PBEsol and RPBE gave single points at those structures on the coarse mesh, stretched to each one's own lattice (for r²SCAN+rVV10 only to first order, by the pressure), and take r²SCAN's correction for the mesh and its force constants. Each relaxed its own gases and elements.", "search": "Each potential relaxed the guest from starts all over the crystal and within 2.8 Å of each vacancy, and shook the lowest forms. Forms with a neighbour of another element in the vacancy, and the guest at that neighbour's site, were also sought. r²SCAN screened the unlike low ones by single points, and relaxed the likeliest. A lower form can be missed, and the guest meets no other defect or guest. Twenty random cases were searched again, harder and from another seed but with the same potentials. They gave no lower interstitial, and one trap that was 0.04 eV lower. ", "definitions": "A solution energy is that of putting one guest atom in the crystal, in the lowest form found, and is positive where that costs energy. It's static unless it has the zero-point energies, of the guest and the gas alone. At a vacancy the guest may take the empty site or lie beside it, and the removed atom joins its own pure element (face-centred cubic Al; face-centred cubic Pt), so those energies are lower in a crystal that is poor in that element, and the sites are not for one equilibrium. A binding energy is that gained when an interstitial guest meets a vacancy that is already there. A solubility is the guests per host atom in equilibrium with 1 bar of each named gas, for an ideal gas and guests that don't meet. Above about −2 it only says how far the guest's activity must fall for the solution to be dilute, and any compound that the guest forms with the host would cap it. Values at a temperature count the guest's own harmonic vibrations and its equivalent places, but not the host's vibrations, expansion, melting or changes of phase, which can be worth a decade or two. A relaxation volume is the defect's swelling of the crystal at a fixed shape: the rise in the cell's pressure times its volume, over the bulk modulus for an even scaling of the perfect crystal. A free crystal's can differ much where the crystal is anisotropic or its atoms shift under pressure, and a small one even in sign. The strain energy is roughly what the even swelling would release, and hasn't been taken off.", "known_errors": "We found no sound measurement for this sort of guest and host, so these values are unchecked. In tests, a still finer mesh moved solution and binding energies by up to 0.07 eV (6%) in eight cases, harder datasets at 600 eV by up to 0.04 eV (1%) in six, and a self-consistent density moved five solution energies by up to 0.03 eV (1%). Seventeen metals' vacancies were within 3% of a second program's. The fine mesh's own correction can be 0.6 eV (20 to 60%), so the other methods, which borrow it, aren't wholly independent. The cell's size wasn't tested. Relaxation volumes come from the coarse mesh, and were up to 12% off for five interstitials, and probably about 20% for copper's vacancy, though one doubtful test gave 50%.", "doubts": ["Some of these results are doubtful; see the notes after them."], "host": {"name": "PtAl₂", "structure": "fluorite", "space_group": "Fm-3m (225)", "r²SCAN lattice constants, Å": [5.902, 5.902, 5.902], "r²SCAN bulk modulus, under a uniform stretch with no relaxation, GPa": 143, "supercell": "96 sites, about 12 Å or more from their images", "formation energy, eV per atom": {"r²SCAN": -0.98, "r²SCAN+rVV10": -0.95, "PBEsol": -0.87, "RPBE": -0.89}, "r²SCAN mean Bader charges, e": {"Pt": -3.83, "Al": 1.91}}, "forms": {"as an interstitial": {"solution energy, eV": {"from P₂ gas": {"static": {"r²SCAN": -0.91, "r²SCAN+rVV10": -1.16, "PBEsol": -1.29, "RPBE": -0.47}, "with zero-point energies": {"r²SCAN": -0.89, "r²SCAN+rVV10": -1.14, "PBEsol": -1.28, "RPBE": -0.46}}, "from PH₃, leaving H₂": {"static": {"r²SCAN": 0.07, "r²SCAN+rVV10": -0.18, "PBEsol": -0.22, "RPBE": 0.33}, "with zero-point energies": {"r²SCAN": -0.13, "r²SCAN+rVV10": -0.38, "PBEsol": -0.41, "RPBE": 0.14}}}, "agreement": "r²SCAN, r²SCAN+rVV10, PBEsol and RPBE put the static solution energy from P₂ gas from -1.29 to -0.47 eV, a spread of 90% of r²SCAN's value.", "log₁₀ of the solubility in this form": {"under P₂": {"100 °C": {"r²SCAN": 7.9, "r²SCAN+rVV10": 11.4, "PBEsol": 13.1, "RPBE": 2.1}, "400 °C": {"r²SCAN": 2.6, "r²SCAN+rVV10": 4.5, "PBEsol": 5.5, "RPBE": -0.6}, "800 °C": {"r²SCAN": 0.2, "r²SCAN+rVV10": 1.4, "PBEsol": 2.0, "RPBE": -1.8}}, "under PH₃ and H₂": {"100 °C": {"r²SCAN": 1.6, "r²SCAN+rVV10": 5.0, "PBEsol": 5.4, "RPBE": -2.1}, "400 °C": {"r²SCAN": 1.5, "r²SCAN+rVV10": 3.4, "PBEsol": 3.7, "RPBE": -0.5}, "800 °C": {"r²SCAN": 1.7, "r²SCAN+rVV10": 2.9, "PBEsol": 3.0, "RPBE": 0.4}}}, "r²SCAN's lowest form": {"form": "The guest is on a site of Pt, 0.24 Å from its centre. An atom of Pt (3.3 Å from the guest) lies off the sites, or shares one.", "guest's nearest atoms' distances, Å": {"Al": [2.52, 2.52, 2.52, 2.52, 2.7, 2.7, 2.7, 2.7]}, "guest's Bader charge, e": -2.49, "guest's Bader volume, Å³": 29.2, "quanta of the guest's vibrations, meV": [28, 28, 30], "relaxation volume, Å³": 6.3, "strain energy of the fixed cell, eV": 0.01, "atoms around the guest (x y z from it, Å)": "Al 1.32 -1.52 -1.52; Al 1.32 1.52 -1.52; Al 1.32 -1.52 1.52; Al 1.32 1.52 1.52; Al -1.67 -1.50 -1.50; Al -1.67 1.50 -1.50; Al -1.67 -1.50 1.50; Al -1.67 1.50 1.50; Pt -3.31 0.00 0.00"}}, "at the Al vacancy": {"lone vacancy's formation energy, eV": {"r²SCAN": 2.42, "r²SCAN+rVV10": 2.49, "PBEsol": 2.45, "RPBE": 2.06}, "solution energy, with the making of the vacancy, eV": {"from P₂ gas": {"static": {"r²SCAN": -0.07, "r²SCAN+rVV10": -0.28, "PBEsol": -0.45, "RPBE": 0.2}, "with zero-point energies": {"r²SCAN": -0.05, "r²SCAN+rVV10": -0.26, "PBEsol": -0.43, "RPBE": 0.23}}, "from PH₃, leaving H₂": {"static": {"r²SCAN": 0.9, "r²SCAN+rVV10": 0.7, "PBEsol": 0.62, "RPBE": 1.01}, "with zero-point energies": {"r²SCAN": 0.7, "r²SCAN+rVV10": 0.5, "PBEsol": 0.43, "RPBE": 0.83}}}, "binding energy, eV": {"static": {"r²SCAN": 1.59, "r²SCAN+rVV10": 1.61, "PBEsol": 1.61, "RPBE": 1.38}, "with zero-point energies": {"r²SCAN": 1.58, "r²SCAN+rVV10": 1.6, "PBEsol": 1.61, "RPBE": 1.37}}, "agreement": "r²SCAN, r²SCAN+rVV10, PBEsol and RPBE put the static binding energy from 1.38 to 1.61 eV, a spread of 14% of r²SCAN's value.", "log₁₀ of the vacancies per host atom that would trap half of the guests": {"100 °C": {"r²SCAN": -21.0, "r²SCAN+rVV10": -21.3, "PBEsol": -21.3, "RPBE": -18.2}, "400 °C": {"r²SCAN": -11.5, "r²SCAN+rVV10": -11.6, "PBEsol": -11.7, "RPBE": -9.9}, "800 °C": {"r²SCAN": -7.0, "r²SCAN+rVV10": -7.1, "PBEsol": -7.2, "RPBE": -6.1}}, "in r²SCAN": {"form": "The guest is on a site of Al, 0.0 Å from its centre.", "guest's nearest atoms' distances, Å": {"Pt": [2.48, 2.48, 2.48, 2.48], "Al": [2.98, 2.98, 2.98, 2.98, 2.98, 2.98]}, "guest's Bader charge, e": -0.2, "guest's Bader volume, Å³": 17.4, "quanta of the guest's vibrations, meV": [31, 31, 31], "relaxation volume, Å³": -2.5, "strain energy of the fixed cell, eV": 0.0, "atoms around the guest (x y z from it, Å)": "Pt 1.43 1.43 1.43; Pt -1.43 -1.43 1.43; Pt 1.43 -1.43 -1.43; Pt -1.43 1.43 -1.43; Al 0.00 -2.98 0.00; Al 0.00 2.98 0.00; Al -2.98 0.00 0.00; Al 2.98 0.00 0.00; Al 0.00 0.00 -2.98; Al 0.00 0.00 2.98"}}, "at the Pt vacancy": {"lone vacancy's formation energy, eV": {"r²SCAN": 3.88, "r²SCAN+rVV10": 3.85, "PBEsol": 3.54, "RPBE": 3.51}, "solution energy, with the making of the vacancy, eV": {"from P₂ gas": {"static": {"r²SCAN": 0.26, "r²SCAN+rVV10": 0.03, "PBEsol": -0.07, "RPBE": 0.57}, "with zero-point energies": {"r²SCAN": 0.28, "r²SCAN+rVV10": 0.04, "PBEsol": -0.05, "RPBE": 0.59}}, "from PH₃, leaving H₂": {"static": {"r²SCAN": 1.24, "r²SCAN+rVV10": 1.0, "PBEsol": 1.01, "RPBE": 1.38}, "with zero-point energies": {"r²SCAN": 1.04, "r²SCAN+rVV10": 0.81, "PBEsol": 0.81, "RPBE": 1.19}}}, "binding energy, eV": {"static": {"r²SCAN": 2.71, "r²SCAN+rVV10": 2.66, "PBEsol": 2.31, "RPBE": 2.47}, "with zero-point energies": {"r²SCAN": 2.71, "r²SCAN+rVV10": 2.66, "PBEsol": 2.31, "RPBE": 2.47}}, "agreement": "r²SCAN, r²SCAN+rVV10, PBEsol and RPBE put the static binding energy from 2.31 to 2.71 eV, a spread of 15% of r²SCAN's value.", "log₁₀ of the vacancies per host atom that would trap half of the guests": {"100 °C": {"r²SCAN": -36.3, "r²SCAN+rVV10": -35.7, "PBEsol": -30.9, "RPBE": -33.0}, "400 °C": {"r²SCAN": -20.0, "r²SCAN+rVV10": -19.6, "PBEsol": -17.0, "RPBE": -18.2}, "800 °C": {"r²SCAN": -12.4, "r²SCAN+rVV10": -12.2, "PBEsol": -10.6, "RPBE": -11.3}}, "in r²SCAN": {"form": "The guest is on a site of Pt, 0.0 Å from its centre.", "guest's nearest atoms' distances, Å": {"Al": [2.61, 2.61, 2.61, 2.61, 2.61, 2.61, 2.61, 2.61]}, "guest's Bader charge, e": -2.57, "guest's Bader volume, Å³": 30.4, "quanta of the guest's vibrations, meV": [28, 28, 28], "relaxation volume, Å³": -0.1, "strain energy of the fixed cell, eV": 0.0, "atoms around the guest (x y z from it, Å)": "Al -1.51 -1.51 -1.51; Al -1.51 1.51 -1.51; Al 1.51 -1.51 -1.51; Al 1.51 1.51 -1.51; Al -1.51 -1.51 1.51; Al -1.51 1.51 1.51; Al 1.51 -1.51 1.51; Al 1.51 1.51 1.51"}}}, "notes_on_the_results": {"doubts": ["In the lowest interstitial at least one of the host's atoms has left its own site, which may take a high barrier. The values assume that such an atom stays near, though it may go off altogether and leave the guest with a vacancy. By the quicker settings, the guest in the undisturbed crystal lies about 2.0 eV higher, and would have a higher solution energy, a stronger binding to vacancies and perhaps a lower barrier, by up to that much."]}, "run_times": ["a perfect crystal, relaxed in r²SCAN in VASP, 4 runs (1 to 3 atoms): 50 to 246 s each on 32 vCPUs (AMD EPYC).", "a perfect crystal, relaxed in PBEsol in VASP, 3 runs (1 to 3 atoms): 27 to 56 s each on 32 vCPUs (AMD EPYC).", "a perfect crystal, relaxed in RPBE in VASP, 3 runs (1 to 3 atoms): 27 to 145 s each on 32 vCPUs (AMD EPYC).", "a perfect crystal, relaxed in r²SCAN+rVV10 in VASP, 3 runs (1 to 3 atoms): 52 to 120 s each on 32 vCPUs (AMD EPYC).", "a reference gas, relaxed in r²SCAN in VASP, with its vibrations, 3 runs (2 to 4 atoms): 186 to 377 s each on 16 vCPUs (AMD EPYC).", "a reference gas, relaxed in PBEsol in VASP, with its vibrations, 3 runs (2 to 4 atoms): 65 to 195 s each on 16 vCPUs (AMD EPYC, Intel Xeon).", "a reference gas, relaxed in RPBE in VASP, with its vibrations, 3 runs (2 to 4 atoms): 90 to 153 s each on 16 vCPUs (AMD EPYC).", "a reference gas, relaxed in r²SCAN+rVV10 in VASP, with its vibrations, 3 runs (2 to 4 atoms): 446 to 859 s each on 16 vCPUs (AMD EPYC).", "single points in r²SCAN and r²SCAN+rVV10 in VASP, with Bader charges by critic2, and r²SCAN's levels on the fine mesh, 7 runs (95 to 97 atoms): 759 to 2,592 s each on 32 vCPUs (AMD EPYC, Intel Xeon).", "a PBEsol single point in VASP, on the coarse mesh, 7 runs (95 to 97 atoms): 225 to 475 s each on 16 vCPUs (AMD EPYC, Intel Xeon).", "a RPBE single point in VASP, on the coarse mesh, 7 runs (95 to 97 atoms): 239 to 409 s each on 16 vCPUs (AMD EPYC, Intel Xeon).", "a search for forms and paths with the learned potential PET-OMat-S 1.0, which only proposes structures (97 atoms): 677 s on 8 vCPUs (AMD EPYC).", "a search for forms and paths with the learned potential PET-MAD-S 1.6, which only proposes structures (97 atoms): 3,013 s on 8 vCPUs (AMD EPYC).", "the choice of the next runs, with any further paths from the learned potential PET-OMat-S 1.0, 5 runs: 2 to 5 s each on 4 vCPUs (AMD EPYC).", "a r²SCAN single point in VASP, to screen a proposed structure, 26 runs (97 atoms): 217 to 547 s each on 16 vCPUs (AMD EPYC, Intel Xeon).", "a r²SCAN relaxation in VASP, with the guest's force constants, 4 runs (96 to 97 atoms): 787 to 1,573 s each on 32 vCPUs (AMD EPYC, Intel Xeon).", "a r²SCAN search for a saddle in VASP, with the guest's force constants and a descent to its ends (97 atoms): 1,868 s on 32 vCPUs (AMD EPYC).", "PBEsol single points in VASP, with and without spin, 4 runs (96 to 97 atoms): 636 to 831 s each on 16 vCPUs (AMD EPYC).", "a search for single sites' forms with the learned potential PET-MAD-S 1.6, which only proposes structures, 2 runs (95 atoms): 492 to 500 s each on 4 vCPUs (AMD EPYC).", "a search for single sites' forms with the learned potential PET-OMat-S 1.0, which only proposes structures, 2 runs (95 atoms): 286 to 369 s each on 4 vCPUs (AMD EPYC).", "a r²SCAN relaxation in VASP, 2 runs (95 atoms): 400 to 449 s each on 32 vCPUs (AMD EPYC).", "a search for the guest's forms at a vacancy with the learned potential PET-OMat-S 1.0, which only proposes structures, 4 runs (96 atoms): 85 to 181 s each on 8 vCPUs (AMD EPYC).", "a search for the guest's forms at a vacancy with the learned potential PET-MAD-S 1.6, which only proposes structures, 2 runs (96 atoms): 160 to 176 s each on 8 vCPUs (AMD EPYC)."]}